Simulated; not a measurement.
{"film": "amorphous In–Zn oxide (In:Zn = 1:2)", "defect": "an added N₂ molecule", "series": "N₂ molecules in amorphous In–Zn oxide (In:Zn = 1:2), from site to site", "method": "Plane-wave PAW DFT in our DFT code, at the one k-point (¼, ¼, ¼) and at the film's own fixed lattice. r²SCAN found the structures, with the middle of a smooth cutoff at 330 eV in the searches and then at 540 eV. HSE06, DD-PBE0 and HISS are single points at those structures, at 510 eV. DD-PBE0 has 1/ε∞ = 0.249 of exact exchange, by the film's calculated ε∞, and HISS is a double range-separated hybrid. An even number of electrons was relaxed without spin, and then tested for a lower magnetic state in r²SCAN, but not in the hybrids. \"HSE06, relaxed\" is no single point, but has each structure converged again in HSE06. At each charge DFT relaxed starting structures about the site. Where a first round of those gave a form of the wanted sort, with an even number of electrons, a learned potential proposed more. The lowest form of that sort was taken, which needn't be the lowest in the cell. Where hops were searched, it then settled, step by step, into any lower minimum that it reaches with its charge kept, either over less than 0.2 eV or, if that minimum is no hop away, by a way no higher than its lowest hop. The film wasn't annealed about it. Only whole, neutral N₂ was searched. The first starts lay within about 3.5 Å of the chosen O, and were followed wherever they relaxed to. No dispersion correction was added, which would lower a molecule's energy in the film. Its turning and rattling are treated as harmonic vibrations, which is crude in a wide void. A formation energy counts from the free molecule at rest. The edges are from a 2×2×2 mesh through Γ. Electrons that spread over more than a quarter of the atoms are the band's, and give no value. Atoms' charges and spins, lengths and harmonic wavenumbers are r²SCAN's, the last with all but the defect's own atoms held. A free energy adds the ideal gases, those atoms' modes and an O₂'s spin states, less the chosen O's three modes for each O of the film that those atoms include or replace, and no other change in the film's vibrations or edges. To see whether the glass itself had relaxed, each of r²SCAN's forms was undone and relaxed, which can miss a gain. A form one hop away wasn't, and may include one. It's the end of a hop that was recorded, and others may end lower. In, Ga and Zn count as bonded to O, F or N within 2.65, 2.35 and 2.5 Å, and to Cl within 0.35 more. Two anions are bonded within 2.1 Å, or 2.3 with Cl. A metal's count of O leaves out an added O₂. Its bond to O is broken or made if it passes that length by 0.15 Å on both sides. Coordinates are in Å from the middle of the defect's anions, or from the O that has most of a lone hole, as are a form's distances to the chosen site and to other forms. The film's change leaves out any atom that is added or taken out, with its bonds.", "film's_making": "The film is modelled by 7 cubic, periodic and stoichiometric cells of 156 atoms, with no surface and no hydrogen of their own. A learned potential cooled each from a melt, at 10 K/ps from 1,900 to 700 K, at no pressure. 1 more of this film's cells was dropped for beginning to crystallise. r²SCAN relaxed the cells to zero pressure, though a cube keeps a shear stress of about 1 GPa, and aged them: it put a vacancy (neutral, and +2) or a proton at each O, or a hydride beside each metal atom, relaxed, undid that and relaxed again, and kept any form that was over 0.04 eV lower with no O–O or metal–metal bond. A wider search can still find lower ones. A sputtered or ALD film isn't made so, and its structure may differ.", "known_errors": "At 30 sites of ten such defects in three compositions, r²SCAN's search was repeated with up to twice the starts and other random shakes. Of their 55 forms, 51 kept their energy within 0.05 eV. The other four differed by 0.3 to 0.5 eV (20 to 35% of r²SCAN's mean gap), two each way, so a search can miss a lower form. In cells four times as large, relaxed again in r²SCAN at the lower cutoff and with no new search, 55 formation energies moved by 0.13 eV, and 39 levels by 0.12 (root mean squares; both about 9% of that gap). Those of charged added O, of two holes and of two trapped electrons moved by up to 0.5. At the same structures, 16 r²SCAN levels differed in VASP by 0.04 eV, and 47 formation energies by 0.08 (root mean squares; 3 and 6% of that gap).", "lab_check": "No energy or level of this defect in an amorphous film was compared with a measurement, so those and their trends with composition are unchecked.", "cell": {"atoms": "In24 Zn48 O84", "side_Å": 12.44, "film's_density_g/cm³": 6.17}, "site": "cell 7, site 124, an O that was chosen beside its cell's widest void", "cell's_gap_eV": {"r²SCAN": 0.93, "HSE06": 2.03, "DD-PBE0": 2.71, "HISS": 2.93, "HSE06, relaxed": 2.07}, "charges": [{"charge": "0", "starting_structures": "27", "it_is": "an N₂ molecule", "bonds": ["N–N at 1.101 Å"], "its_anions": [{"atom": "N", "its_metals_(and_how_many_O_each_has)": "none", "Bader_charge_e": -0.07}, {"atom": "N", "its_metals_(and_how_many_O_each_has)": "Zn at 2.29 Å (4 O)", "Bader_charge_e": -0.13}], "from_the_chosen_site_Å": 2.41, "film's_change": {"furthest_move": "O by 0.64 Å", "move_over_0.5_Å": "1 O and 1 Zn", "bonds_broken": "1 Zn–O", "bonds_made": "2 Zn–O"}, "atoms_within_3.5_Å_xyz": "N 0.47 -0.18 0.21; N -0.47 0.18 -0.21; O -0.14 -2.58 -0.27; O -1.44 -0.14 2.17; O 1.58 1.57 1.41; O 2.04 -0.47 -1.64; Zn -2.36 0.97 0.83; Zn -0.81 -2.07 1.56; O -0.08 2.34 -1.44; Zn -1.55 -1.93 -1.40; In 1.97 1.71 -1.20; In 0.61 0.33 2.98; O -1.16 -0.63 -2.82; In 2.20 -2.22 -0.36; Zn -1.49 1.38 -2.43; O 0.93 -1.92 2.46; O -2.88 1.22 -1.07; Zn 0.83 -0.49 -3.17", "its_own_atoms'_wavenumbers_cm⁻¹": [2286, 319, 307, 287, 214, 196], "formation_energy_eV": {"r²SCAN": 2.23, "HSE06": 2.71, "DD-PBE0": 2.69, "HISS": 2.67, "HSE06, relaxed": 2.7}, "to_add_for_a_free_energy_eV": {"against": "1 bar of N₂"}}], "note_on_the_runs": "A run of rough relaxations has up to four, with the time of all and the steps of the longest.", "run_times": ["rough r²SCAN relaxations of a search, in our DFT code, 8 runs (156 to 158 atoms): 140 to 2,077 s each on 4 vCPUs (AMD EPYC, Intel Xeon).", "relaxations with a learned potential, and not DFT (158 atoms): 8 s on one shared H100.", "r²SCAN relaxation and single point, in our DFT code (158 atoms): 160 s on 8 vCPUs (AMD EPYC).", "single points in HSE06, DD-PBE0, HISS, with the search for lower states, in our DFT code (158 atoms): 2,165 s on 16 vCPUs (Intel Xeon).", "HSE06 relaxation and single point, in our DFT code (158 atoms): 1,454 s on 16 vCPUs (Intel Xeon).", "r²SCAN force constants by finite differences, in our DFT code, 2 runs (156 to 158 atoms): 155 to 338 s each on 8 vCPUs (AMD EPYC).", "the molecule N₂ in each method, with its modes, in our DFT code (2 atoms): 270 s on 8 vCPUs (AMD EPYC).", "rough r²SCAN relaxations of a search, in our DFT code (156 atoms): 7 s on one H200.", "r²SCAN relaxation and single point, in our DFT code (156 atoms): 11 s on one H200.", "single points in HSE06, DD-PBE0, HISS, with the search for lower states, in our DFT code (156 atoms): 33 s on one H200.", "HSE06 relaxation and single point, in our DFT code (156 atoms): 19 s on one H200.", "single points in r²SCAN, HSE06, DD-PBE0, HISS, with the search for lower states, in our DFT code (156 atoms): 95 s on one H200.", "single points in HSE06, with the search for lower states, in our DFT code (156 atoms): 31 s on one H200."]}